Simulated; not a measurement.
{"film": "amorphous InGaZnO₄", "defect": "one F in place of an O", "series": "F atoms in place of O in amorphous InGaZnO₄, from site to site", "method": "Plane-wave PAW DFT in our DFT code, at the one k-point (¼, ¼, ¼) and at the film's own fixed lattice. r²SCAN found the structures, with the middle of a smooth cutoff at 330 eV in the searches and then at 540 eV. HSE06, DD-PBE0 and HISS are single points at those structures, at 510 eV. DD-PBE0 has 1/ε∞ = 0.276 of exact exchange, by the film's calculated ε∞, and HISS is a double range-separated hybrid. An even number of electrons was relaxed without spin, and then tested for a lower magnetic state in r²SCAN, but not in the hybrids. \"HSE06, relaxed\" is no single point, but has each structure converged again in HSE06. At each charge DFT relaxed starting structures about the site. Where a first round of those gave a form of the wanted sort, with an even number of electrons, a learned potential proposed more. The lowest form of that sort was taken, which needn't be the lowest in the cell. Where hops were searched, it then settled, step by step, into any lower minimum that it reaches with its charge kept, either over less than 0.2 eV or, if that minimum is no hop away, by a way no higher than its lowest hop. The film wasn't annealed about it. At +1 it's the ion F⁻ at the chosen O's site, or within 2.5 Å of it. At −1, r²SCAN searched for a form that traps two further electrons on metals, of which one lies within 4.2 Å of that site or of the ion. Where there is none, or the level (+1/−1) lies over the conduction edge, it's a shallow donor as far as this search shows, and any such trap is at most metastable. Its starts had the ion at or beside its site, so that form and level are for an ion that has had no time to diffuse away. Parting into a neutral vacancy and a distant ion is often lower, and is estimated apart, where both were calculated. That adds the vacancy's formation energy to that of the added ion that is its cell's lowest in r²SCAN, with no interaction or barrier. Charge 0 wasn't searched, since all three traps of one electron that we tested gave it to the band in a larger cell. A hop moves the defect by over 1.5 Å, or changes which anions are bonded to each other. It keeps its charge all the way, and in r²SCAN has a barrier back of at least 0.15 eV. Ways on which the charge leaves for a band weren't aimed at, and don't count. A move of under 2.5 Å counts only if the ion both loses a metal and gains one. Changing places with an O was hardly searched. A hop may only cross the void that it's in, and leaving that can take several times as much, so the lowest doesn't show how mobile it is. Its hops were aimed at places between the film's atoms. Most leave its own site vacant, though an O may move in. Those by way of a second vacancy, which may be far lower, weren't searched. A hop's barrier is r²SCAN's highest saddle over the start, with no zero-point energy or correction for images. Where it has several, those within 0.1 eV of that one were tested too, and some lower ones, as where its prefactor is large. Its rate adds the waiting time over any of them that lengthens the wait by a quarter or more in some method. An untested one may still be the slowest. A rate is along that one way, and counts no time in any minimum but the start. A hop's end may fall further. A single hop may be undone, so these aren't the activation energies of diffusion. Climbing-image nudged elastic bands (NEBs) ran towards the likeliest neighbouring minima. A saddle was sought at each hump, and any that converged was relaxed down both sides, until saddles, or NEBs with no hump, joined the two ends, or a few rounds had run. The lowest hops found are given, with each sort of end in turn. Rates are from harmonic transition-state theory with quantum modes and no thermal expansion, times Skodje and Truhlar's tunnelling factor for a parabolic barrier. A prefactor is one saddle's rate divided by exp(−barrier/kT), so it includes the zero-point energy, which the barrier leaves out. Every method's rate has r²SCAN's prefactor, in which any other mode within 15 cm⁻¹ of zero counts as 15. The modes are the whole cell's, at the lower cutoff. Structures and charges are r²SCAN's. A way that was still unjoined after a few rounds of NEBs was dropped, unless those put it under every joined hop, in which case more were run. In, Ga and Zn count as bonded to O, F or N within 2.65, 2.35 and 2.5 Å, and to Cl within 0.35 more. Two anions are bonded within 2.1 Å, or 2.3 with Cl. A metal's count of O leaves out an added O₂. Its bond to O is broken or made if it passes that length by 0.15 Å on both sides.", "film's_making": "The film is modelled by 8 cubic, periodic and stoichiometric cells of 168 atoms, with no surface and no hydrogen of their own. A learned potential cooled each from a melt, at 10 K/ps from 1,900 to 700 K, at no pressure. r²SCAN relaxed the cells to zero pressure, though a cube keeps a shear stress of about 1 GPa, and aged them: it put a vacancy (neutral, and +2) or a proton at each O, or a hydride beside each metal atom, relaxed, undid that and relaxed again, and kept any form that was over 0.04 eV lower with no O–O or metal–metal bond. A wider search can still find lower ones. A sputtered or ALD film isn't made so, and its structure may differ.", "known_errors": "At 14 sites of seven such defects in two compositions, r²SCAN's search was repeated with about twice the starts and paths. Two, of F and Cl in an O's place, found lower starts and hadn't ended. Of the others' 14 lowest barriers, eight stayed within 0.05 eV, and six fell, by 3 to 23%, so a lower hop is often missed. Converged again in cells four times as large, in r²SCAN at the lower cutoff, 13 barriers moved by 0.06 eV (root mean square; 4% of their mean), and one of them by about 20%. Another, which moves 26 atoms, didn't converge there. At the same structures, 94 r²SCAN barriers, none of them O₂'s, differed in VASP by 0.05 eV (root mean square; 4% of their mean), and the oxide ion's by 9%. Against the RPA at the same structures, 131 barriers of F, Cl, N₂ and the oxide ion differed by 8% in r²SCAN, 4% in HSE06, 5% in DD-PBE0 and 14% in HISS (root mean squares, over their mean of 1.3 eV). These defects' prefactors weren't tested, and nor was the harmonic approximation.", "lab_check": "We know of no measured barrier or rate that is surely this defect's, so these values are unchecked.", "cell": {"atoms": "In24 Ga24 Zn24 O96", "side_Å": 12.96, "film's_density_g/cm³": 5.84}, "site": "cell 4, site 136 (In3Ga), an O that was chosen at random, apart from its cell's others", "charges": [{"charge": "+1", "start": {"it_is": "a fluoride ion", "its_anions": [{"atom": "F", "its_metals_(and_how_many_O_each_has)": "Ga at 2.16 Å (5 O), In at 2.23 Å (4 O), In at 2.33 Å (5 O)", "Bader_charge_e": -0.8}]}, "search": "18 relaxations at neighbouring places, 22 NEBs and 24 saddles, some of which may be the same", "hops": [{"hop": "F moves to another place", "its_move_Å": 2.85, "its_metals": {"kept": "In", "lost": "InGa", "gained": "Ga"}, "from_its_site_at_the_start_and_the_end_Å": [0.1, 2.8], "an_O_ends_within_1_Å_of_where_it_was": false, "saddles_on_the_way": 2, "film's_change": {"furthest_move": "F by 2.85 Å", "move_over_0.5_Å": "1 F, 4 O and 1 Ga", "bonds_broken": "1 In–O and 2 Ga–O", "bonds_made": "1 In–O, 2 Ga–O and 2 Zn–O"}, "saddle": {"its_unstable_mode_moves_most": "F", "its_anions": [{"atom": "F", "its_metals_(and_how_many_O_each_has)": "Ga at 1.97 Å (4 O), In at 2.06 Å (4 O)", "Bader_charge_e": -0.81}], "atoms_within_3.5_Å_of_the_moving_F_xyz": "F 0.00 0.00 0.00; Ga 1.39 1.19 -0.73; In -1.60 -1.23 0.40; O 2.23 0.32 0.86; O -0.06 1.59 -1.82; O -0.03 -2.17 1.41; Ga -1.85 1.36 -1.34; In 1.90 -1.76 0.71; O -2.46 -0.42 -1.32; O -2.24 1.83 0.47; Ga -1.36 2.20 2.04; O 1.75 2.88 -0.02; O 2.35 -1.93 -1.61", "imaginary_wavenumber_cm⁻¹": 147}, "end": {"it_is": "a fluoride ion", "its_anions": [{"atom": "F", "its_metals_(and_how_many_O_each_has)": "Ga at 1.93 Å (4 O), In at 2.17 Å (4 O)", "Bader_charge_e": -0.8}]}, "end_over_the_start_eV": {"r²SCAN": 1.05, "HSE06": 1.07, "DD-PBE0": 1.08, "HISS": 1.12, "HSE06, relaxed": 1.07}, "barrier_eV": {"r²SCAN": 1.82, "HSE06": 1.88, "DD-PBE0": 1.89, "HISS": 1.98, "HSE06, relaxed": 1.88}, "barrier's_range_across_methods": {"eV": 0.15, "percent_of_their_mean": 8}, "zero-point_change_eV": -0.03, "rates": {"100 °C": {"prefactor_THz": 45.0, "log10_of_the_rate_per_second": {"r²SCAN": -11.0, "HSE06": -11.7, "DD-PBE0": -11.9, "HISS": -13.0, "HSE06, relaxed": -11.7}, "range_in_decades": 2.1}, "250 °C": {"prefactor_THz": 43.0, "log10_of_the_rate_per_second": {"r²SCAN": -3.9, "HSE06": -4.5, "DD-PBE0": -4.6, "HISS": -5.4, "HSE06, relaxed": -4.4}, "range_in_decades": 1.5}, "400 °C": {"prefactor_THz": 42.0, "log10_of_the_rate_per_second": {"r²SCAN": 0.0, "HSE06": -0.4, "DD-PBE0": -0.6, "HISS": -1.2, "HSE06, relaxed": -0.4}, "range_in_decades": 1.1}}}], "barriers_of_the_other_hops_that_were_found,_in_r²SCAN_at_the_lower_cutoff_eV": [2.01, 2.27], "notes": ["r²SCAN's search also met a minimum 0.28 eV under the start, with the defect 2.9 Å away and 3 of the atoms moved by over 0.5 Å."]}], "note_on_the_runs": "A run of rough relaxations has up to four, with the time of all and the steps of the longest.", "run_times": ["rough r²SCAN relaxations of a search, in our DFT code, 5 runs (168 atoms): 598 to 1,726 s each on 4 vCPUs (AMD EPYC, Intel Xeon).", "rough r²SCAN bands, with their saddles and descents, in our DFT code, 22 runs (168 atoms): 284 to 7,784 s each on 4 vCPUs (AMD EPYC, Intel Xeon).", "r²SCAN saddle search and single point, in our DFT code (168 atoms): 372 s on 8 vCPUs (Intel Xeon).", "single points in HSE06, DD-PBE0, HISS, with the search for lower states, in our DFT code, 2 runs (168 atoms): 47 to 72 s each on one H100.", "HSE06 saddle search and single point, in our DFT code (168 atoms): 32 s on one H100.", "r²SCAN relaxation and single point, in our DFT code (168 atoms): 229 s on 8 vCPUs (AMD EPYC).", "HSE06 relaxation and single point, in our DFT code (168 atoms): 26 s on one H100.", "the whole cell's rough r²SCAN force constants, by finite differences, in our DFT code, 2 runs (168 atoms): 205 to 207 s each on one H100."]}